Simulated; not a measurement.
{"property": "binding of a point defect to a dislocation", "host": "Cu", "host_structure": "fcc", "dislocation": "1/2⟨110⟩ edge dislocation", "burgers_vector": "1/2⟨110⟩, 2.52 Å long", "line": "⟨112⟩", "glide_plane": "{111}", "defect": "Si in place of Cu", "series": ["Substitutes for Cu, and its vacancy, at the 1/2⟨110⟩ edge dislocation in Cu, by defect", "Si in place of Cu at the dislocations of Cu, by dislocation", "Substitutional Si at the 1/2⟨110⟩ edge dislocation in fcc elements, by host"], "definition": "The defect's energy in the perfect crystal less that at its best place found at the core, each over the same cell without it, so that a positive value means attraction. The defect is defined by the atoms added and removed, and may take any shape.", "cell": "A periodic cell of 744 atoms, 8.7 Å long along the line, has two straight dislocations of opposite sign. Each lies 22 Å from the nearest other, and the cell was strained to cancel its mean normal stresses across the line, which leaves shear stresses of up to 0.7 GPa. Like dislocations repeat every 39 Å on a glide plane, which makes a split or spread core narrower than a lone one. One dislocation takes the defect.", "method": "Plane-wave PAW DFT in our DFT code, at 0 K, with no vibrations or spin–orbit coupling. Every run has a cutoff of 330 eV (the middle of its fade, and below the program's default for many elements), with our DFT code's larger frozen core for Cu, and Gaussian smearing of 0.25 eV. PBEsol relaxed the structures, at its own lattice. The values in r²SCAN and RPBE are single points on those, scaled to each one's own volume. Each supercell's energy follows our DFT code's search for lower electronic states, magnetic ones included. The reference is a perfect supercell of 288 atoms with the same length along the line. Forces are under 0.02 eV/Å, with the atoms over 10 Å across the line from the defect held, on a 1×1×2 k-mesh that is shifted by a quarter step. Half-shifted meshes of 2×2×7 and 3×3×7 in the two cells, run from the same moments with no new search, change PBEsol's binding by +0.06 eV, which is added to each method's value. They also decide between places within 0.08 eV.", "search": "At the core the learned potential PET-MAD made 47 relaxations, from unlike sites and from random leaps. DFT relaxed 6 structures: the lowest of those and some sites picked for their strain or bonding. The perfect crystal was searched likewise, with 1 in DFT.", "known_errors": "This kind of calculation narrowly missed its check against measurements. r²SCAN gave 9 of 13 bindings within a factor of 1.5 (median error 18%), while H in Al, N in Fe, O in Ta and Ag in Al were 36 to 70% too weak. Differences between like cases had 13 of 16 signs right, but a median error of 53%, where 50% was allowed. That covers only the hosts Al, Fe, Ni, Cu, Ag, Ta and W. In a test with embedded-atom potentials, this cell bound a vacancy 16% more strongly in Al and 26% more strongly in Cu than a cell over twice as wide. In 5 DFT repeats, a line at least half as long again changed the binding by 0.015 eV (3%) on average. In 11 random cases, a search twice as wide and from another seed changed none by over 0.03 eV (3%). On nine bindings in Al, Cu, Mo and W, eight of them in smaller cells, r²SCAN in VASP differed by 0.012 eV (2%) on average, and by at most 0.035 eV (9%). On 27 in Al, Nb and Ta it differed by 0.029 eV (4%) on average, and most for Fe, whose moments differed too: by 0.12 eV (14%) in Ta, and by 0.23 eV in Nb, where our DFT code found no binding. In 58 tests of r²SCAN, PBEsol and RPBE on small cells, these settings gave forces within 0.5% of those at 600 eV with the default cores.", "binding_energy_eV": {"PBEsol": 0.13, "r²SCAN": 0.14, "RPBE": 0.13}, "agreement": "All find attraction. They span 0.01 eV, or 8% of their mean size.", "by_place": {"about": "PBEsol's binding at each unlike place that it relaxed, on the relaxations' mesh, plus the finer meshes' change of the best place's binding. So the other rows can be 0.1 eV off.", "columns": ["x from the core's middle (Å)", "y", "the clean site's volume (% over the crystal's)", "nearest atoms", "binding (eV)"], "rows": [[2.4, -0.8, -2.2, "12 Cu at 2.37–2.86 Å", 0.13], [3.6, -0.8, -2.4, "11 Cu at 2.37–2.57 Å", 0.13], [4.8, -0.8, -2.5, "11 Cu at 2.37–2.56 Å", 0.12], [4.0, 1.3, 5.9, "12 Cu at 2.42–2.81 Å", 0.02], [15.9, -0.4, 0.0, "12 Cu at 2.50–2.52 Å", -0.02, "between the dislocations"], [-4.8, -2.9, -2.6, "12 Cu at 2.42–2.54 Å", -0.03]]}, "structures_in_PBEsol": {"about": "Of the main states. Atoms are given in Å from the guest, with z along the line, and at the core y normal to {111}. The crystal's nearest neighbours are 2.52 Å apart. A Löwdin charge depends on its basis, and suits only a comparison of the two places.", "clean_core": {"atoms_unlike_the_crystal's_by_common_neighbour_analysis_in_4.36_ang_of_line": {"bcc": 2, "hcp": 10, "other": 8}}, "at_the_core": {"ang_from_the_core's_middle": 2.6, "side": "the extra half-plane's (compressed)", "clean_site's_Voronoi_volume_percent_over_the_crystal's": -2.2, "nearest_atoms": "12 Cu at 2.37–2.86 Å", "ang_off_its_site": 0.01, "host_atoms_that_moved_over_0.3_bonds": 0, "Lowdin_charge_e": -1.06, "moment_added_to_the_cell_muB": 0.0, "atoms": ["Si 0.00 0.00 0.00", "Cu 2.37 0.00 0.14", "Cu -2.39 0.03 -0.05", "Cu 1.19 -0.01 -2.10", "Cu 0.30 2.06 1.24", "Cu -1.20 0.02 2.13", "Cu -1.19 -2.08 -0.67", "Cu -1.04 2.08 -0.90", "Cu 1.24 -2.08 -0.61", "Cu -1.20 0.01 -2.22", "Cu 1.20 -0.02 2.26", "Cu 0.02 -2.10 1.53", "Cu 1.67 2.11 -0.97", "Cu -2.41 2.10 1.29", "Cu -2.42 -2.09 1.51", "Cu 0.03 -2.10 -2.84", "Cu 2.48 -2.09 1.61", "Cu 0.30 2.09 -3.12"]}, "in_the_perfect_crystal": {"nearest_atoms": "12 Cu at 2.51 Å", "ang_off_its_site": 0.0, "host_atoms_that_moved_over_0.3_bonds": 0, "Lowdin_charge_e": -1.04, "moment_added_to_the_cell_muB": 0.0, "atoms": ["Si 0.00 0.00 0.00", "Cu 1.26 0.00 2.18", "Cu -1.26 0.00 -2.18", "Cu -1.26 -2.05 -0.72", "Cu 1.26 2.05 0.72", "Cu -1.26 2.05 0.72", "Cu 1.26 -2.05 -0.72", "Cu 0.00 2.05 -1.45", "Cu -2.51 0.00 0.00", "Cu 0.00 -2.05 1.45", "Cu 2.51 0.00 0.00", "Cu -1.26 0.00 2.18", "Cu 1.26 0.00 -2.18", "Cu 0.00 -2.07 -2.92", "Cu 0.00 2.07 2.92", "Cu 2.53 -2.07 1.46", "Cu -2.53 2.07 -1.46", "Cu -2.54 -2.07 1.46", "Cu 2.54 2.07 -1.46"]}}, "run_times": ["PBEsol relaxation of the host alone in the dipole's cell, with a search for lower electronic states, in our DFT code (744 atoms): 177 s on one H200.", "a search of a defect's sites and shapes, with the learned potential PET-MAD, 2 runs (288 to 744 atoms): 119 to 222 s each on 16 vCPUs (AMD EPYC).", "PBEsol relaxation of the defect in the dipole's cell, with a search for lower electronic states, in our DFT code, 6 runs (744 atoms): 157 to 165 s each on one H200.", "PBEsol single point of the host alone in the dipole's cell, on a finer mesh, in our DFT code (744 atoms): 81 s on one H200.", "PBEsol single point of the defect in the dipole's cell, on a finer mesh, in our DFT code, 3 runs (744 atoms): 83 s each on one H200.", "r²SCAN single point of the defect in the dipole's cell, with a search for lower electronic states, in our DFT code (744 atoms): 255 s on one H200.", "r²SCAN single point of the host alone in the dipole's cell, with a search for lower electronic states, in our DFT code (744 atoms): 252 s on one H200.", "RPBE single point of the defect in the dipole's cell, with a search for lower electronic states, in our DFT code (744 atoms): 155 s on one H200.", "RPBE single point of the host alone in the dipole's cell, with a search for lower electronic states, in our DFT code (744 atoms): 149 s on one H200.", "PBEsol relaxation of the host alone in the perfect supercell, with a search for lower electronic states, in our DFT code (288 atoms): 675 s on 16 vCPUs (AMD EPYC).", "PBEsol relaxation of the defect in the perfect supercell, with a search for lower electronic states, in our DFT code (288 atoms): 769 s on 16 vCPUs (AMD EPYC).", "PBEsol single point of the host alone in the perfect supercell, on a finer mesh, in our DFT code (288 atoms): 26 s on one H200.", "PBEsol single point of the defect in the perfect supercell, on a finer mesh, in our DFT code (288 atoms): 31 s on one H200.", "r²SCAN single point of the defect in the perfect supercell, with a search for lower electronic states, in our DFT code (288 atoms): 1,206 s on 16 vCPUs (AMD EPYC).", "r²SCAN single point of the host alone in the perfect supercell, with a search for lower electronic states, in our DFT code (288 atoms): 1,146 s on 16 vCPUs (AMD EPYC).", "RPBE single point of the defect in the perfect supercell, with a search for lower electronic states, in our DFT code (288 atoms): 898 s on 16 vCPUs (AMD EPYC).", "RPBE single point of the host alone in the perfect supercell, with a search for lower electronic states, in our DFT code (288 atoms): 707 s on 16 vCPUs (AMD EPYC)."]}